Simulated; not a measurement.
{"formula": "Ni6Ge5", "space_group": "C2/m", "property": "plasma frequency and Fermi velocity", "method": {"name": "r²SCAN", "program": "The DFT code and BoltzTraP2 26.3.1", "known_error": "In our tests on 28 metals, its plasma frequencies missed the measured ones by 13% in the median and were mostly too high, most of all in the magnets Fe and FeSn, at 1.7 and 2.6 times the measured."}, "notes": ["BoltzTraP2 interpolated the bands from 576 irreducible k-points. The sums over the Fermi surface are at 300 K, without spin–orbit coupling. The plasma frequency is Drude's, unscreened. All electrons are taken to have one mean free path λ, which isn't calculated. Correlations that make electrons heavier are left out."], "values": {"plasma_frequency_eV": 3.18, "rms_fermi_velocity_1e5_m_per_s": 4.16, "resistivity_times_mean_free_path_1e-16_ohm_m2": 21.4, "lowest_plasma_frequency_eV": 2.68, "highest_plasma_frequency_eV": 3.52, "resistivity_times_mean_free_path_along_best_axis_1e-16_ohm_m2": 18.6, "resistivity_times_mean_free_path_along_worst_axis_1e-16_ohm_m2": 27.4}, "structure": {"cell": {"a": 10.048, "b": 7.65, "c": 7.499, "beta": 105.35}, "sites": [["Ni", "4e", 0.25, 0.25, 0], ["Ni", "4g", 0, 0.2479, 0], ["Ni", "4i", 0.1061, 0, 0.4551], ["Ni", "4i", 0.4736, 0, 0.248], ["Ni", "8j", 0.196, 0.2739, 0.321], ["Ge", "4i", 0.1403, 0, 0.1251], ["Ge", "4i", 0.3478, 0, 0.9062], ["Ge", "4i", 0.3426, 0, 0.4709], ["Ge", "8j", 0.0688, 0.2014, 0.7085]], "relaxed_in": "r²SCAN", "starting_structure": "a guess, made by putting other elements into another crystal's structure, and relaxing or resizing it with learned potentials"}, "ground_state": {"method": "r²SCAN", "program": "dft", "energy_above_hull_meV_per_atom": 69, "magnetic_order": "none"}, "notes_on_the_results": {"notes": ["The plasma frequency is 3.52 eV along b, 3.30 at 15° from c and 2.68 at 15° from the normal to the bc plane, with a root mean square of 3.18. On their own k-mesh, these sums have 0.28 states per eV and atom at the Fermi level.", "The resistivity times λ is 18.6 × 10⁻¹⁶ Ω m² along b, 20.1 at 11° from c and 27.4 at 11° from the normal to the bc plane, with a harmonic mean of 21.4."]}, "run_times": {"this_property": ["r²SCAN single point with band energies, 5 runs (22 atoms, 192 k-points): from 31 s (bands at 88 k-points) to 84 s (bands at 576 k-points) on 16 vCPUs (AMD EPYC), summing to 5.0 min.", "BoltzTraP2, band interpolation and Boltzmann transport, 3 runs (22 atoms): from 3 s (7 bands, 88 irreducible k-points) to 4 s (8 bands, 576 irreducible k-points) on 4 vCPUs (Intel Xeon), summing to 10 s.", "Together these used 81 vCPU-minutes."]}}